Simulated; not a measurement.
{"formula": "Ba4AgCuO6", "space_group": "Cmcm", "property": "phonon spectrum", "method": {"name": "harmonic phonons by finite displacements in r²SCAN", "program": "The DFT code for the forces and phonopy 4.13 for the interpolation, with our own scripts for the force constants and sums", "known_error": "In our tests of r²SCAN on insulators without moments, the highest optical frequency at Γ, without any longitudinal shift, was typically 1.3% from the measured one (91 crystals) and the entropy at 298 K 1.2% (62), with nine in ten within about 6 and 4%, but one soft polar mode was 30% too low."}, "notes": ["The force constants are from frozen waves at 6 distinct wavevectors, on a superlattice that is at least 11 Å across.", "The LO–TO splitting is from Born charges and ε∞ found by perturbation theory with r²SCAN.", "The optical frequencies at Γ are without the shift of the longitudinal modes.", "The sums over the modes are given whether or not the crystal survives to each temperature, and leave out anharmonicity and thermal expansion.", "An instability between the calculated wavevectors could be missed, as could a weak one to a uniform strain.", "The Debye temperature is that of a Debye spectrum with the same mean frequency, and can lie far from the usual one, which rests on the sound waves.", "The dispersion's lines are in the reciprocal axes of the conventional cell, and run from Γ up to the wave that doubles the primitive cell. A point with * is interpolated, which is least sure for the lowest branches, and can make a real mode imaginary. At ζ = 0 the longitudinal modes have their shift for that direction.", "Wavevectors q are in the reciprocal axes of the conventional cell.", "The remaining notes are on the crystal's structure and ground state.", "The gap in r²SCAN is typically 20 to 30% too narrow, by our tests."], "values": {"has_imaginary_modes": false, "highest_frequency_cm-1": 610, "optical_frequencies_at_gamma_cm-1": [60, 61, 64, 65, 80, 82, 84, 90, 93, 93, 94, 94, 98, 99, 109, 111, 113, 114, 117, 122, 123, 126, 131, 137, 140, 143, 150, 150, 152, 154, 161, 167, 168, 185, 187, 200, 207, 210, 214, 215, 221, 221, 223, 232, 235, 243, 245, 282, 320, 322, 347, 362, 375, 387, 405, 407, 412, 427, 441, 453, 461, 469, 473, 479, 481, 530, 533, 577, 598], "highest_longitudinal_frequency_at_gamma_cm-1": 610, "frequencies_at_zone_boundary_cm-1": {"q = (0, 0, 1/2)": [34, 34, 35, 35, 59, 59, 76, 76, 81, 81, 84, 84, 94, 94, 100, 100, 101, 101, 117, 117, 119, 119, 122, 122, 129, 129, 145, 145, 148, 148, 153, 153, 166, 166, 183, 183, 185, 185, 193, 193, 217, 217, 219, 219, 227, 227, 234, 234, 248, 248, 306, 306, 349, 349, 374, 374, 394, 394, 412, 412, 433, 433, 458, 458, 471, 471, 481, 481, 531, 531, 596, 596], "q = (1, 0, 0)": [49, 53, 62, 64, 75, 77, 78, 84, 84, 85, 86, 86, 94, 100, 102, 103, 106, 106, 107, 116, 117, 118, 119, 121, 124, 130, 134, 136, 137, 138, 140, 152, 154, 161, 168, 168, 175, 185, 200, 202, 202, 207, 220, 228, 235, 239, 239, 241, 251, 253, 281, 284, 320, 335, 363, 383, 387, 391, 397, 409, 432, 442, 446, 473, 490, 507, 510, 526, 531, 536, 577, 599], "q = (1/2, 1/2, 1/2)": [59, 59, 70, 70, 76, 76, 79, 79, 81, 81, 84, 84, 96, 96, 97, 97, 98, 98, 103, 103, 117, 117, 121, 121, 128, 128, 137, 137, 155, 155, 161, 161, 170, 170, 170, 170, 181, 181, 217, 217, 233, 233, 237, 237, 243, 243, 252, 252, 270, 270, 293, 293, 359, 359, 384, 384, 394, 394, 416, 416, 449, 449, 451, 451, 486, 486, 496, 496, 529, 529, 592, 592], "q = (1/2, 1/2, 0)": [62, 62, 68, 71, 71, 72, 75, 78, 85, 87, 87, 89, 90, 91, 94, 100, 102, 102, 104, 109, 111, 113, 117, 118, 122, 126, 146, 150, 151, 154, 156, 160, 163, 165, 172, 178, 180, 180, 213, 214, 219, 229, 233, 243, 243, 248, 254, 259, 264, 278, 284, 309, 340, 369, 382, 387, 392, 398, 415, 416, 443, 447, 452, 460, 486, 487, 493, 499, 526, 535, 581, 602], "q = (1, 0, 1/2)": [63, 63, 65, 65, 69, 69, 71, 71, 89, 89, 89, 89, 99, 99, 102, 102, 106, 106, 114, 114, 115, 115, 122, 122, 125, 125, 132, 132, 137, 137, 148, 148, 164, 164, 166, 166, 183, 183, 204, 204, 221, 221, 225, 225, 233, 233, 236, 236, 249, 249, 276, 276, 330, 330, 373, 373, 389, 389, 402, 402, 434, 434, 473, 473, 479, 479, 526, 526, 528, 528, 592, 592]}, "dispersion_cm-1": {"(ζ, 0, 0)": {"ζ = 0": [0, 0, 0, 60, 61, 63, 65, 80, 82, 83, 90, 93, 93, 93, 94, 98, 99, 109, 111, 113, 114, 117, 122, 123, 126, 131, 137, 140, 143, 150, 152, 152, 154, 161, 168, 185, 187, 200, 204, 207, 214, 215, 217, 221, 221, 223, 232, 235, 243, 245, 282, 321, 322, 347, 362, 375, 387, 405, 407, 416, 427, 441, 453, 461, 473, 479, 479, 530, 533, 566, 577, 598], "ζ = 1/2*": [28, 29, 63, 68, 68, 69, 72, 76, 81, 83, 88, 88, 91, 96, 98, 101, 103, 106, 107, 109, 113, 117, 118, 123, 126, 126, 133, 137, 139, 149, 150, 156, 158, 161, 169, 175, 182, 193, 199, 206, 208, 211, 216, 225, 232, 234, 234, 236, 243, 248, 286, 306, 320, 342, 363, 380, 387, 396, 405, 405, 426, 441, 447, 471, 485, 489, 497, 528, 531, 555, 577, 599], "ζ = 1": [49, 53, 62, 64, 75, 77, 78, 84, 84, 85, 86, 86, 94, 100, 102, 103, 106, 106, 107, 116, 117, 118, 119, 121, 124, 130, 134, 136, 137, 138, 140, 152, 154, 161, 168, 168, 175, 185, 200, 202, 202, 207, 220, 228, 235, 239, 239, 241, 251, 253, 281, 284, 320, 335, 363, 383, 387, 391, 397, 409, 432, 442, 446, 473, 490, 507, 510, 526, 531, 536, 577, 599]}, "(0, ζ, 0)": {"ζ = 0": [0, 0, 0, 60, 61, 63, 65, 80, 82, 83, 90, 93, 93, 93, 94, 98, 99, 109, 111, 113, 114, 117, 122, 126, 131, 134, 137, 140, 143, 150, 150, 154, 161, 167, 168, 174, 185, 187, 200, 207, 210, 214, 221, 221, 223, 232, 232, 235, 245, 272, 282, 321, 322, 362, 374, 387, 394, 405, 407, 413, 427, 441, 453, 461, 469, 473, 479, 481, 530, 533, 577, 610], "ζ = 1/2*": [58, 63, 64, 71, 71, 75, 77, 81, 82, 86, 86, 87, 90, 91, 96, 101, 103, 104, 105, 108, 109, 112, 117, 121, 124, 139, 144, 144, 145, 153, 156, 159, 168, 169, 170, 176, 178, 182, 213, 215, 218, 230, 232, 242, 244, 248, 253, 259, 265, 278, 282, 307, 340, 368, 383, 388, 388, 395, 420, 432, 436, 445, 454, 464, 475, 483, 493, 504, 526, 534, 581, 601], "ζ = 1": [49, 53, 62, 64, 75, 77, 78, 84, 84, 85, 86, 86, 94, 100, 102, 103, 106, 106, 107, 116, 117, 118, 119, 121, 124, 130, 134, 136, 137, 138, 140, 152, 154, 161, 168, 168, 175, 185, 200, 202, 202, 207, 220, 228, 235, 239, 239, 241, 251, 253, 281, 284, 320, 335, 363, 383, 387, 391, 397, 409, 432, 442, 446, 473, 490, 507, 510, 526, 531, 536, 577, 599]}, "(0, 0, ζ)": {"ζ = 0": [0, 0, 0, 60, 61, 63, 65, 80, 82, 83, 90, 93, 93, 93, 94, 98, 103, 109, 111, 114, 117, 121, 122, 123, 126, 131, 137, 143, 150, 150, 152, 153, 154, 167, 168, 178, 185, 187, 200, 210, 214, 215, 221, 221, 223, 229, 232, 235, 243, 266, 282, 322, 347, 350, 372, 375, 387, 405, 407, 413, 427, 441, 453, 461, 469, 473, 479, 481, 530, 533, 593, 598], "ζ = 1/4*": [17, 18, 31, 49, 50, 70, 76, 79, 81, 82, 83, 89, 91, 95, 95, 100, 102, 105, 113, 116, 118, 121, 122, 123, 126, 131, 139, 146, 149, 150, 153, 154, 159, 167, 168, 179, 186, 187, 196, 210, 215, 215, 217, 221, 222, 232, 233, 234, 243, 258, 291, 317, 348, 350, 373, 375, 389, 401, 410, 412, 429, 438, 455, 460, 470, 472, 480, 481, 530, 532, 594, 598], "ζ = 1/2": [34, 34, 35, 35, 59, 59, 76, 76, 81, 81, 84, 84, 94, 94, 100, 100, 101, 101, 117, 117, 119, 119, 122, 122, 129, 129, 145, 145, 148, 148, 153, 153, 166, 166, 183, 183, 185, 185, 193, 193, 217, 217, 219, 219, 227, 227, 234, 234, 248, 248, 306, 306, 349, 349, 374, 374, 394, 394, 412, 412, 433, 433, 458, 458, 471, 471, 481, 481, 531, 531, 596, 596]}}, "density_of_states": {"bin_width_cm-1": 40, "percent_of_modes": [1, 10, 21, 12, 9, 9, 8, 2, 2, 6, 4, 5, 4, 3, 2, 1]}, "mean_frequency_cm-1": 233, "mean_frequency_by_element_cm-1": {"Ag": 131, "Ba": 105, "Cu": 264, "O": 330}, "debye_temperature_of_the_mean_frequency_K": 447, "widest_gap_cm-1": 11, "branch_groups": [{"branches": 70, "range_cm-1": [0, 566], "kinetic_energy_percent": {"O": 49, "Ba": 34}}, {"branches": 2, "range_cm-1": [577, 610], "kinetic_energy_percent": {"O": 70, "Cu": 30}}], "zero_point_energy_meV_per_atom": 43.4, "vibrational_free_energy_meV_per_atom": {"50 K": 43, "100 K": 40, "200 K": 23, "298 K": -3, "600 K": -122, "1000 K": -339}, "vibrational_entropy_J_per_K_mol_atoms": {"50 K": 3.2, "100 K": 9.8, "200 K": 21.1, "298 K": 29.3, "600 K": 45.5, "1000 K": 58.0}, "isochoric_heat_capacity_J_per_K_mol_atoms": {"50 K": 6.4, "100 K": 12.9, "200 K": 19.3, "298 K": 21.8, "600 K": 24.1, "1000 K": 24.6}, "isochoric_specific_heat_at_298_K_J_per_g_K": 0.321, "mean_on_site_force_constant_N_per_m": {"Ag": 156, "Ba": 103, "Cu": 362, "O": 119}, "rms_displacement_along_one_axis_at_298_K_Å": {"Ag": 0.088, "Ba": 0.087, "Cu": 0.076, "O": 0.1}, "rms_displacement_along_one_axis_at_0_K_Å": {"Ag": 0.039, "Ba": 0.037, "Cu": 0.038, "O": 0.063}, "rms_displacement_by_axis_at_298_K_Å": {"Ag": {"a": 0.075, "b": 0.09, "c": 0.097}, "Ba": {"a": 0.079, "b": 0.09, "c": 0.091}, "Cu": {"a": 0.072, "b": 0.078, "c": 0.077}, "O": {"a": 0.087, "b": 0.104, "c": 0.108}}}, "structure": {"cell": {"a": 13.126, "b": 5.708, "c": 11.317}, "sites": [["Ag", "4c", 0, 0.4267, 0.25], ["Ba", "8e", 0.3529, 0, 0], ["Ba", "8g", 0.1434, 0.9415, 0.25], ["Cu", "4a", 0, 0, 0], ["O", "8e", 0.1445, 0, 0], ["O", "8f", 0, 0.2509, 0.6015], ["O", "8g", 0.1599, 0.4194, 0.25]], "relaxed_in": "r²SCAN", "starting_structure": "a guess, made by putting other elements into another crystal's structure, and relaxing or resizing it with learned potentials"}, "ground_state": {"method": "r²SCAN", "program": "dft", "energy_above_hull_meV_per_atom": 0, "magnetic_order": "none"}, "notes_on_the_results": {"notes": ["The zone's boundary is listed only where a wave doubles the cell. The softest mode there has 68% of its kinetic energy on Ba, 12% on Ag and 12% on O, and moves the atoms mostly along a."]}, "run_times": {"this_property": ["r²SCAN single point, 100 runs: from 19 s (24 atoms, 64 k-points) to 86 s (48 atoms, 32 k-points) on 16 vCPUs (AMD EPYC), summing to 64 min.", "r²SCAN DFPT permittivity and Born charges with their ground state (24 atoms, 40 k-points, further k-points of its own for the field's response): 61 s on 16 vCPUs (AMD EPYC).", "phonopy, phonon spectrum and thermal properties from given force constants (24 atoms): 5 s on 4 vCPUs (AMD EPYC).", "phonopy, phonon density of states from given force constants (24 atoms): 2 s on 4 vCPUs (AMD EPYC).", "phonopy, phonon dispersion from given force constants (24 atoms): 2 s on 4 vCPUs (AMD EPYC).", "Together these used 17 vCPU-hours."]}}